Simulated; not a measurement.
{"material": "amorphous Si₉₅Sc₅ oxynitride with 33% N", "family": "silicate, aluminate and oxynitride glasses", "design": {"Al": 0, "Mg": 0, "Sr": 0, "La": 0, "Y": 0, "Sc": 5, "Ta": 0, "Ti": 0, "nitrogen": 33}, "nominal_atomic_percent": {"Si": 35.25, "Sc": 1.85, "O": 42.14, "N": 20.76}, "method": "One small cell of this glass, which a learned potential quenched from the melt. r²SCAN in the DFT code relaxed the atoms without spin, in a cell whose volume the potential had set, and HSE06 was run on the result. A gap lies between a cell's highest filled and lowest empty levels at Γ, so tail and defect states count. The formation energy is from the elements' crystals and O₂ and N₂ molecules, with no correction. The quench is many orders of magnitude faster than any real melt's, and the glass has no hydrogen or pores, so a deposited film may be denser or lighter. This composition may crystallise, unmix or lose nitrogen when it is really melted.", "check_against_measurements": "None of these values has been checked against measurements.", "atoms_in_the_cell": {"N": 17, "O": 34, "Sc": 1, "Si": 29}, "shows_crystalline_order": false, "formation_energy_ev_per_atom": -2.232, "r2scan_gap_ev": 3.841, "hse06_gap_ev": 4.889, "relaxation": {"converged": true, "steps": 5, "energy_change_ev": -0.078, "largest_force_left_ev_per_angstrom": 0.055}, "structure_from_the_learned_potential": {"cubic_cell_side_angstrom": 10.146, "positions_angstrom": {"N": [[8.164, 6.617, 2.204], [2.895, 7.562, 2.166], [4.823, 8.099, 5.138], [2.215, 2.9, 6.466], [2.273, 5.114, 1.78], [6.018, 7.302, 7.666], [10.126, 0.426, 6.117], [0.914, 5.462, 7.241], [5.383, 5.373, 6.234], [9.775, 3.353, 5.928], [0.909, 1.595, 3.93], [7.45, 4.177, 1.114], [5.452, 2.931, 4.705], [2.343, 3.863, 9.233], [3.154, 7.488, 6.862], [0.287, 8.919, 3.42], [2.243, 9.185, 4.747]], "O": [[4.999, 5.845, 1.165], [9.09, 2.391, 2.144], [6.003, 0.173, 4.295], [6.618, 1.885, 2.44], [6.944, 5.156, 4.074], [8.305, 9.217, 1.569], [7.954, 1.68, 4.816], [7.73, 1.626, 10.117], [0.434, 7.939, 0.964], [2.0, 0.029, 8.095], [5.996, 8.34, 2.551], [9.575, 0.106, 8.785], [4.861, 3.438, 0.387], [7.017, 9.783, 8.495], [0.399, 0.431, 1.433], [1.447, 6.528, 4.041], [2.542, 9.325, 0.314], [6.248, 5.054, 9.028], [9.851, 4.847, 2.807], [1.342, 2.763, 1.318], [4.56, 9.189, 8.944], [10.064, 4.856, 0.348], [3.974, 0.224, 6.437], [4.605, 2.926, 7.955], [8.119, 5.245, 7.254], [4.328, 5.37, 3.645], [0.559, 8.166, 7.47], [7.427, 7.844, 4.548], [6.657, 7.845, 0.064], [3.543, 1.379, 9.739], [9.187, 6.007, 5.057], [8.123, 1.796, 7.491], [1.744, 4.043, 4.191], [2.097, 6.951, 9.372]], "Sc": [[4.2, 2.155, 6.248]], "Si": [[0.478, 9.8, 7.618], [0.442, 1.817, 2.245], [8.089, 0.792, 8.776], [7.25, 7.963, 1.57], [3.738, 5.97, 2.213], [8.945, 1.813, 6.085], [3.871, 2.898, 9.365], [7.683, 2.47, 1.37], [1.817, 4.041, 7.612], [1.254, 5.169, 3.187], [3.206, 10.058, 9.212], [9.491, 5.052, 6.352], [0.786, 10.136, 4.592], [6.064, 8.701, 4.15], [5.488, 4.651, 4.628], [6.049, 8.529, 8.855], [1.819, 8.019, 3.529], [2.042, 7.843, 0.631], [1.452, 4.204, 0.572], [9.899, 9.156, 1.829], [4.788, 6.994, 6.462], [8.865, 5.147, 1.508], [7.993, 6.4, 3.982], [6.495, 1.727, 4.063], [6.553, 5.651, 7.565], [1.714, 7.029, 7.736], [1.132, 2.902, 5.122], [3.499, 8.96, 5.844], [5.919, 4.682, 0.419]]}}, "structure_relaxed_by_dft": {"cubic_cell_side_angstrom": 10.146, "positions_angstrom": {"N": [[8.169, 6.618, 2.207], [2.897, 7.565, 2.17], [4.821, 8.094, 5.14], [2.197, 2.878, 6.461], [2.272, 5.121, 1.779], [6.018, 7.301, 7.671], [10.131, 0.426, 6.116], [0.901, 5.447, 7.254], [5.388, 5.38, 6.232], [9.752, 3.354, 5.91], [0.908, 1.591, 3.922], [7.444, 4.18, 1.116], [5.464, 2.923, 4.717], [2.35, 3.865, 9.221], [3.159, 7.489, 6.884], [0.305, 8.929, 3.401], [2.236, 9.174, 4.768]], "O": [[4.992, 5.834, 1.163], [9.096, 2.425, 2.155], [6.012, 0.171, 4.297], [6.631, 1.878, 2.427], [6.953, 5.171, 4.082], [8.295, 9.214, 1.579], [7.966, 1.674, 4.795], [7.76, 1.634, 10.112], [0.436, 7.96, 0.954], [2.011, 0.012, 8.09], [5.99, 8.336, 2.559], [9.584, 0.108, 8.77], [4.862, 3.428, 0.387], [7.014, 9.78, 8.508], [0.362, 0.445, 1.414], [1.471, 6.528, 4.05], [2.517, 9.336, 0.322], [6.234, 5.044, 9.027], [9.851, 4.841, 2.806], [1.353, 2.772, 1.303], [4.551, 9.176, 8.961], [10.061, 4.864, 0.343], [4.002, 0.214, 6.435], [4.605, 2.974, 7.937], [8.111, 5.223, 7.25], [4.348, 5.386, 3.648], [0.555, 8.156, 7.47], [7.427, 7.848, 4.564], [6.647, 7.839, 0.075], [3.546, 1.381, 9.726], [9.197, 6.024, 5.064], [8.106, 1.783, 7.477], [1.735, 4.046, 4.189], [2.103, 6.952, 9.383]], "Sc": [[4.198, 2.138, 6.254]], "Si": [[0.492, 9.793, 7.619], [0.445, 1.826, 2.232], [8.097, 0.788, 8.774], [7.236, 7.966, 1.578], [3.742, 5.976, 2.225], [8.931, 1.806, 6.078], [3.885, 2.898, 9.35], [7.696, 2.472, 1.366], [1.794, 4.015, 7.612], [1.25, 5.178, 3.186], [3.203, 10.051, 9.222], [9.474, 5.046, 6.348], [0.789, 10.128, 4.593], [6.067, 8.698, 4.158], [5.505, 4.642, 4.632], [6.042, 8.528, 8.86], [1.819, 8.025, 3.532], [2.04, 7.848, 0.638], [1.451, 4.221, 0.568], [9.891, 9.16, 1.82], [4.794, 6.99, 6.466], [8.864, 5.147, 1.513], [7.997, 6.416, 3.994], [6.497, 1.723, 4.049], [6.552, 5.651, 7.565], [1.715, 7.028, 7.749], [1.114, 2.903, 5.111], [3.498, 8.954, 5.853], [5.911, 4.679, 0.415]]}}, "run_times": ["a learned potential's quench at 7 K/ps in LAMMPS, 4 melts to a run, 4 runs (396 to 399 atoms): 4,811 to 4,943 s each on 4 vCPUs (AMD EPYC).", "a learned potential's quench of 6 small cells in LAMMPS (81 atoms): 201 s on 4 vCPUs (Intel Xeon).", "r²SCAN relaxation, 6 runs (78 to 81 atoms): 22 to 87 s each on 16 vCPUs (AMD EPYC, Intel Xeon).", "r²SCAN single point, 6 runs (78 to 81 atoms): 6 to 14 s each on 16 vCPUs (AMD EPYC, Intel Xeon).", "HSE06 single point, 6 runs (78 to 81 atoms): 13 to 37 s each on 16 vCPUs (AMD EPYC, Intel Xeon)."]}